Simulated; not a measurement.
{"material": "amorphous Si₆₃Ta₃₇ oxide", "family": "silicate, aluminate and oxynitride glasses", "design": {"Al": 0, "Mg": 0, "Sr": 0, "La": 0, "Y": 0, "Sc": 0, "Ta": 37, "Ti": 0, "nitrogen": 0}, "nominal_atomic_percent": {"Si": 19.78, "Ta": 11.62, "O": 68.6}, "method": "One small cell of this glass, which a learned potential quenched from the melt. r²SCAN in the DFT code relaxed the atoms without spin, in a cell whose volume the potential had set, and HSE06 was run on the result. A gap lies between a cell's highest filled and lowest empty levels at Γ, so tail and defect states count. The formation energy is from the elements' crystals and O₂ and N₂ molecules, with no correction. The quench is many orders of magnitude faster than any real melt's, and the glass has no hydrogen or pores, so a deposited film may be denser or lighter. This composition may crystallise or unmix when it is really melted.", "check_against_measurements": "None of these values has been checked against measurements.", "atoms_in_the_cell": {"O": 52, "Si": 16, "Ta": 8}, "shows_crystalline_order": false, "formation_energy_ev_per_atom": -2.902, "r2scan_gap_ev": 2.844, "hse06_gap_ev": 3.98, "relaxation": {"converged": true, "steps": 18, "energy_change_ev": -0.264, "largest_force_left_ev_per_angstrom": 0.047}, "structure_from_the_learned_potential": {"cubic_cell_side_angstrom": 10.637, "positions_angstrom": {"O": [[8.123, 2.699, 3.235], [5.582, 6.681, 5.218], [8.112, 6.748, 10.125], [6.014, 6.124, 2.706], [6.154, 2.961, 8.702], [4.319, 7.596, 7.24], [5.767, 0.975, 3.494], [9.744, 4.735, 9.784], [1.56, 9.008, 9.08], [6.448, 1.995, 1.18], [1.399, 1.208, 1.749], [2.902, 7.404, 4.41], [1.533, 3.633, 10.415], [5.778, 6.039, 8.904], [9.471, 6.15, 1.591], [4.858, 8.188, 10.348], [0.26, 8.067, 0.527], [2.707, 0.517, 8.058], [3.45, 5.362, 2.834], [5.337, 3.545, 3.028], [10.091, 3.399, 1.598], [1.048, 4.475, 7.941], [4.91, 1.456, 6.956], [7.667, 4.392, 0.625], [9.932, 8.457, 3.007], [3.869, 1.758, 1.785], [3.226, 10.11, 0.705], [5.566, 9.456, 1.834], [5.633, 9.169, 4.466], [1.638, 6.36, 9.666], [7.76, 9.956, 3.162], [9.332, 1.67, 5.27], [9.056, 9.61, 5.42], [1.172, 6.673, 2.583], [9.227, 1.479, 0.311], [7.554, 5.033, 4.478], [7.434, 0.752, 7.43], [0.84, 0.942, 9.733], [9.443, 2.446, 7.852], [3.68, 9.843, 6.082], [5.096, 9.914, 8.308], [4.927, 4.704, 0.723], [9.775, 4.261, 5.861], [0.12, 10.563, 7.494], [3.499, 7.694, 1.807], [3.021, 10.277, 3.333], [10.069, 7.647, 8.655], [6.939, 2.975, 6.191], [7.395, 8.152, 8.116], [8.539, 5.736, 7.671], [7.862, 7.536, 4.186], [3.469, 4.511, 8.956]], "Si": [[2.858, 0.461, 2.014], [4.25, 8.899, 1.05], [8.541, 7.085, 8.584], [8.811, 5.505, 0.253], [6.367, 2.003, 7.365], [6.757, 6.382, 4.156], [10.502, 7.368, 1.944], [1.327, 10.548, 8.61], [4.085, 0.117, 7.342], [0.735, 7.738, 9.647], [1.888, 4.776, 9.306], [6.136, 10.057, 3.226], [5.326, 2.055, 2.372], [4.934, 4.958, 2.343], [2.728, 6.813, 2.896], [8.694, 8.9, 3.974]], "Ta": [[0.466, 2.178, 0.486], [8.318, 3.407, 4.992], [5.518, 8.069, 8.598], [8.25, 2.708, 1.367], [5.232, 4.444, 9.537], [9.809, 4.227, 7.815], [4.305, 8.169, 5.387], [9.174, 0.479, 6.642]]}}, "structure_relaxed_by_dft": {"cubic_cell_side_angstrom": 10.637, "positions_angstrom": {"O": [[8.353, 2.589, 3.296], [5.557, 6.641, 5.147], [8.062, 6.809, 10.191], [6.029, 6.043, 2.65], [6.072, 2.969, 8.671], [4.384, 7.581, 7.208], [5.804, 0.939, 3.46], [9.88, 5.032, 9.804], [1.527, 9.073, 9.091], [6.582, 2.013, 1.22], [1.489, 1.269, 1.81], [2.916, 7.354, 4.393], [1.611, 3.741, 10.459], [5.816, 6.047, 8.876], [9.43, 6.203, 1.657], [4.757, 8.145, 10.323], [0.274, 8.055, 0.539], [2.618, 0.533, 7.935], [3.452, 5.316, 2.783], [5.35, 3.507, 3.007], [10.182, 3.489, 1.599], [1.054, 4.443, 7.946], [4.886, 1.427, 6.943], [7.791, 4.368, 0.594], [9.972, 8.47, 3.014], [3.968, 1.709, 1.693], [3.195, 10.103, 0.644], [5.555, 9.449, 1.758], [5.64, 9.107, 4.403], [1.657, 6.439, 9.589], [7.742, 9.885, 3.109], [9.258, 1.57, 5.542], [8.951, 9.426, 5.399], [1.173, 6.638, 2.584], [9.366, 1.489, 0.412], [7.498, 4.938, 4.489], [7.391, 0.716, 7.489], [0.936, 1.041, 9.757], [9.144, 2.787, 8.21], [3.69, 9.792, 6.056], [5.002, 9.893, 8.307], [4.948, 4.644, 0.682], [9.732, 4.206, 5.888], [10.623, 10.594, 7.596], [3.49, 7.689, 1.815], [3.175, 10.217, 3.243], [10.021, 7.731, 8.684], [6.902, 2.902, 6.163], [7.371, 8.256, 8.189], [8.468, 5.855, 7.694], [7.862, 7.427, 4.071], [3.464, 4.598, 8.916]], "Si": [[2.931, 0.448, 1.98], [4.203, 8.9, 1.036], [8.495, 7.15, 8.657], [8.843, 5.576, 0.283], [6.338, 1.988, 7.373], [6.731, 6.299, 4.107], [10.52, 7.364, 1.955], [1.276, 10.611, 8.625], [4.027, 0.108, 7.302], [0.715, 7.784, 9.638], [1.862, 4.838, 9.284], [6.115, 10.02, 3.161], [5.396, 2.026, 2.335], [4.935, 4.897, 2.302], [2.735, 6.768, 2.879], [8.654, 8.806, 3.891]], "Ta": [[0.584, 2.267, 0.547], [8.327, 3.361, 5.027], [5.49, 8.087, 8.615], [8.382, 2.711, 1.407], [5.206, 4.472, 9.488], [9.775, 4.393, 7.864], [4.317, 8.145, 5.333], [9.031, 0.208, 6.654]]}}, "run_times": ["a learned potential's quench at 7 K/ps in LAMMPS, 4 melts to a run, 4 runs (398 atoms): 2,493 to 5,348 s each on 4 vCPUs (AMD EPYC).", "a learned potential's quench of 6 small cells in LAMMPS (83 atoms): 309 s on 4 vCPUs (AMD EPYC).", "r²SCAN relaxation, 6 runs (76 to 83 atoms): 53 to 117 s each on 16 vCPUs (Intel Xeon).", "r²SCAN single point, 6 runs (76 to 83 atoms): 9 to 12 s each on 16 vCPUs (Intel Xeon).", "HSE06 single point, 6 runs (76 to 83 atoms): 22 to 29 s each on 16 vCPUs (Intel Xeon)."]}